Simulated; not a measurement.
{"formula": "RaAtBr", "space_group": "Pnma", "property": "Bader charges", "method": {"name": "r²SCAN+rVV10, with Bader's analysis of the density", "program": "our DFT code", "known_error": "In our tests on over 100 crystals, our DFT code's and VASP's mean charges of an element differed by 0.01 e in the median, and by about 0.3 e at most, in perchlorates, where our DFT code's match a calculation with all the electrons."}, "notes": ["A Bader charge is not an oxidation state: in a salt it's usually smaller, and in an alloy it also counts how the atoms share the space.", "Our own script averages the atoms' charges, and gives any maximum of the density on a bond between two like atoms of a non-metal or metalloid to those atoms.", "The values leave out spin–orbit coupling.", "The remaining notes are on the crystal's structure and ground state.", "Nearly all the compounds of At and Ra from which the hull is built are copies of like elements' compounds, so a missing competing phase is likelier than usual.", "Spin–orbit coupling, left out unless a result names it, is strong in At. In our r²SCAN tests it raised four astatides' formation energies by 0.2 eV per At atom, lowered KAtF₄'s by as much, and narrowed the astatides' gaps by up to 0.9 eV.", "The gap in r²SCAN+rVV10 is typically 20 to 30% too narrow, by our tests.", "With spin–orbit coupling a gap in r²SCAN+rVV10 is usually too narrow, so it needn't be nearer the real one than the gap without."], "values": {"mean_charges_e": {"Ra": 1.56, "At": -0.74, "Br": -0.82}, "mean_basin_volumes_Å3": {"Ra": 31.9, "At": 53.5, "Br": 37.2}}, "structure": {"cell": {"a": 9.014, "b": 5.27, "c": 10.327}, "sites": [["Ra", "4c", 0.2246, 0.25, 0.1231], ["At", "4c", 0.4737, 0.25, 0.8292], ["Br", "4c", 0.3552, 0.25, 0.4332]], "relaxed_in": "r²SCAN+rVV10", "starting_structure": "a guess, made by putting other elements into another crystal's structure, with its cell estimated from like compounds, by learned potentials and a fit to DFT's volumes"}, "ground_state": {"method": "r²SCAN+rVV10", "program": "our DFT code", "energy_above_hull_meV_per_atom": 0, "magnetic_order": "none"}, "run_times": {"this_property": ["Our DFT code, r²SCAN+rVV10 single point with Bader charges (12 atoms, 90 k-points): 78 s on 4 vCPUs (Intel Xeon)."]}}